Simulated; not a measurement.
{"material": "Pnma YAlO₃(100) on Fm-3m TbN(100)", "family": "junctions of semiconductors and insulators", "design": {"substrate": "TbN", "film": "YAlO3", "fit": 1}, "method": "One abrupt interface between two stoichiometric slabs in vacuum, at 0 K, with the film strained to the substrate. Indices are on the axes of each space group's standard setting. Each crystal was relaxed beforehand in r²SCAN+rVV10 in VASP. The learned potential PET-MAD ranked its faces and endings, and with D3 chose the arrangement, and but for magnetic metals and some other magnets set the film's thinning and inner displacements and each slab's far face, which DFT holds as they are. r²SCAN+rVV10 in our DFT code (PAW, 480 eV, dipole correction) relaxed up to 6 Å on each side of the interface, and the same atoms of each slab alone, for up to three pairs of endings. The values are those of the pair with the highest work of separation less the cost of its two cuts, which is the potential's less what the bare slabs gain in DFT. Band edges are those of the unstrained bulk crystals in HSE06, plus any spin–orbit shift from r²SCAN in VASP, lined up by the atoms' potentials in each slab's middle, and followed to the interface along any field there.", "check_against_measurements": {"summary": "The valence offsets were compared with published measurements on 103 pairs, whatever face was measured, and the conduction offsets on 40, many of them derived from measured gaps. They were 0.91 and 0.93 eV off (root mean square). Half of the valence offsets were within 0.38 eV, but 19 missed by over 1 eV, and the worst by 3.9 eV. Sorted afterwards, those with a face that is said to be made neutral by a partly filled plane, or with a warning of a field, did no better than predicting no change, and those with a gap of over 6 eV were about 1.2 eV off. The work and the dipole are unchecked. About a fifth of the library was added after this comparison: most of its magnets, ordered alloys and semimetals, every crystal of over 24 atoms, and those with Pr, Nd or a noble gas.", "properties": {"valence offset": {"bar": "missed, with a mean error in a change of 0.92 eV, against a bar of 0.35 and 1.76 for predicting no change", "least_change_taken_as_resolved": "0.95 eV"}, "conduction offset": {"bar": "missed, with a mean error in a change of 0.70 eV, against a bar of 0.35 and 1.42 for predicting no change", "least_change_taken_as_resolved": "0.95 eV"}}}, "known_limit": "Where our DFT code holds a lanthanide's 4f shell in the core, it uses pslibrary's PAW files with an added f projector. That projector was set by agreement with VASP, so a repeat in VASP isn't wholly independent.", "warnings": ["The 4f electrons of Tb are held in the core, as for a trivalent atom, by pslibrary's PAW files with an added f projector that was set by agreement with VASP.", "Nothing tests how far the two crystals would react in time, or whether this interface could be grown. Other faces, endings or oxygen contents can give very different values."], "substrate": {"formula": "TbN", "space_group": "Fm-3m", "lattice_lengths_A": [4.916, 4.916, 4.916], "face": "(100)", "cells_in_the_ending": 1, "outer_planes_before_relaxing": "TbN, TbN at 2.5 Å", "on_the_relaxed_bare_face": "each element's outermost atom lies at a depth of 0.0 Å for Tb and 0.1 Å for N", "hse06_gap_eV": 0.73, "r2scan_rvv10_gap_without_spin_orbit_coupling_eV": 0.28, "spin_orbit_coupling_included": true, "bare_ionisation_energy_eV": 3.84, "bare_electron_affinity_eV": 3.11}, "film": {"formula": "YAlO3", "space_group": "Pnma", "lattice_lengths_A": [5.308, 7.359, 5.168], "face": "(100)", "cells_in_the_ending": 1, "outer_planes_before_relaxing": "O₂, YAl₂O at 1.0 Å, YO at 1.3 Å, O₂ at 2.2 Å", "on_the_relaxed_bare_face": "each element's outermost atom lies at a depth of 0.0 Å for O, 0.5 Å for Y and 1.0 Å for Al", "note": "The lattice lengths are the unstrained crystal's, and the bare levels the strained film's.", "hse06_gap_eV": 7.36, "r2scan_rvv10_gap_without_spin_orbit_coupling_eV": 6.24, "spin_orbit_coupling_included": true, "bare_ionisation_energy_eV": 7.71, "bare_electron_affinity_eV": 0.35}, "fit": "2 cells of YAlO₃(100) on 6 of TbN(100), with [001] along [001], in 72.5 Å² and 248 atoms; the film is strained by +0.2% and −4.9% in the plane and +2.1% along its normal", "values": {"valence_offset_eV": -3.67, "conduction_offset_eV": 2.96, "work_of_separation_J_per_m2": 0.99, "shortest_distance_across_A": 2.42, "interface_dipole_eV": 0.2, "alignment": "straddling (type I), with the lower conduction edge in TbN and the higher valence edge in TbN"}, "standard_errors": {}, "definitions": {"valence_offset_eV": "The film's valence edge less the substrate's.", "conduction_offset_eV": "The film's conduction edge less the substrate's.", "work_of_separation_J_per_m2": "The energy to part the interface into two relaxed slabs, with the film still strained.", "shortest_distance_across_A": "The shortest distance between an atom of the substrate and one of the film.", "interface_dipole_eV": "How far joining raises the film's levels against the substrate's, from where a common vacuum level puts them."}, "search": ["the learned potential PET-MAD, with D3's dispersion, relaxed 32 placings, and has a work of separation of 1.08 J/m² for this one", "TbN ends, before relaxing and in one cell of its face, in TbN, TbN at 2.5 Å", "YAlO₃ ends, before relaxing and in one cell of its face, in O₂, YAl₂O at 1.0 Å, YO at 1.3 Å, O₂ at 2.2 Å", "the potential has no spin, and was given Y in place of Tb"], "other_endings": [], "bonding": "shortest distance across 2.42 Å (O–Tb, the film's atom first); contacts within 1.17 times their covalent radii and 0.7 Å of both atoms' shortest: O–Tb 9.7 per nm² at 2.42–2.84 Å, Y–N 2.8 per nm² at 2.52 Å, Y–Tb 2.8 per nm² at 3.11–3.12 Å, Al–Tb 2.8 per nm² at 3.40 Å", "structure": {"cell_A": [[3.476, 3.476, 0.0], [-10.427, 10.427, 0.0], [0.0, 0.0, 53.76]], "symbols": "Tb N Tb N Tb N Tb N Tb N Tb N Tb N Tb N Tb N Tb N Tb N Tb N Tb N Tb N Tb N Tb N Tb N Tb N Tb N Tb N Tb N Tb N Tb N Tb N Tb N Tb N Tb N Tb N Tb N Tb N Tb N Tb N Tb N Tb N Tb N Tb N Tb N Tb N Tb N Tb N Tb N Tb N Tb N Tb N Tb N Tb N Tb N Tb N Tb N Tb N Tb N Tb N Tb N Tb N O O Y O Al Al O Y O O O O Y O Al Al O Y O O O O Y O Al Al O Y O O O O Y O Al Al O Y O O O O Y O Al Al O Y O O O O Y O Al Al O Y O O O O Y O Al Al O Y O O O O Y O Al Al O Y O O O O Y O Al Al O Y O O O O Y O Al Al O Y O O O O Y O Al Al O Y O O O O Y O Al Al O Y O O O O Y O Al Al O Y O O O O Y O Al Al O Y O O", "substrate_atoms": 108, "positions_from_the_learned_potential_A": [[-3.48, 10.43, 6.97], [-5.22, 8.69, 7.0], [-5.21, 8.69, 9.34], [-3.48, 10.43, 9.32], [-3.48, 10.43, 11.78], [-5.21, 8.69, 11.78], [-5.21, 8.69, 14.24], [-6.95, 10.43, 14.24], [-6.95, 6.95, 16.7], [-5.21, 8.69, 16.7], [-5.21, 8.69, 19.16], [-3.48, 6.95, 19.16], [-6.95, 6.95, 21.62], [-5.21, 8.69, 21.62], [-5.23, 8.7, 24.04], [-3.49, 10.41, 24.0], [-3.6, 10.54, 26.36], [-5.32, 8.66, 26.35], [-6.95, 10.43, 6.97], [-5.22, 12.16, 7.0], [-8.69, 8.69, 9.34], [-6.96, 10.43, 9.32], [-6.95, 10.43, 11.78], [-5.21, 12.17, 11.78], [-8.69, 8.69, 14.24], [0.0, 0.0, 14.24], [-6.95, 10.43, 16.7], [-5.21, 12.17, 16.7], [-8.69, 8.69, 19.16], [-6.95, 6.95, 19.16], [-6.95, 10.43, 21.62], [-5.21, 12.17, 21.62], [-8.69, 8.69, 23.99], [-6.94, 10.44, 24.02], [-6.95, 10.43, 26.52], [-8.64, 8.73, 26.29], [-0.0, 6.95, 6.97], [-1.74, 5.21, 7.0], [-1.73, 5.21, 9.34], [-0.01, 6.95, 9.32], [-0.0, 6.95, 11.78], [-1.74, 5.21, 11.78], [-1.74, 5.21, 14.24], [-3.48, 6.95, 14.24], [-3.48, 3.48, 16.7], [-1.74, 5.21, 16.7], [-1.74, 5.21, 19.16], [-0.0, 3.48, 19.16], [-3.48, 3.48, 21.62], [-1.74, 5.21, 21.62], [-1.74, 5.21, 24.14], [-0.03, 6.93, 24.18], [-0.04, 6.92, 26.66], [-1.83, 5.14, 26.38], [-3.48, 6.95, 6.97], [-1.74, 8.69, 7.0], [-5.21, 5.21, 9.34], [-3.48, 6.95, 9.32], [-3.48, 6.95, 11.78], [-1.74, 8.69, 11.78], [-1.74, 8.69, 14.24], [-3.48, 10.43, 14.24], [-3.48, 6.95, 16.7], [-1.74, 8.69, 16.7], [-1.74, 8.69, 19.16], [-0.0, 6.95, 19.16], [-3.48, 6.95, 21.62], [-1.74, 8.69, 21.62], [-5.21, 5.23, 24.1], [-3.47, 6.98, 24.12], [-3.5, 7.01, 26.47], [-5.28, 5.48, 26.59], [-6.95, 13.9, 6.97], [1.73, 1.73, 7.0], [-8.69, 12.17, 9.34], [3.47, 3.47, 9.32], [3.48, 3.48, 11.78], [1.74, 1.74, 11.78], [1.74, 1.74, 14.24], [-0.0, 3.48, 14.24], [0.0, 0.0, 16.7], [1.74, 1.74, 16.7], [1.74, 1.74, 19.16], [-6.95, 10.43, 19.16], [0.0, 0.0, 21.62], [1.74, 1.74, 21.62], [-8.67, 12.14, 24.04], [3.46, 3.46, 24.0], [-6.84, 13.78, 26.36], [-8.72, 12.06, 26.35], [-0.0, 3.47, 6.97], [1.73, 5.21, 7.0], [-1.73, 1.74, 9.34], [-0.01, 3.47, 9.32], [-0.0, 3.48, 11.78], [1.74, 5.21, 11.78], [1.74, 5.21, 14.24], [-0.0, 6.95, 14.24], [-0.0, 3.48, 16.7], [-1.74, 1.74, 16.7], [1.74, 5.21, 19.16], [3.48, 3.48, 19.16], [-0.0, 3.48, 21.62], [1.74, 5.21, 21.62], [-1.71, 1.74, 24.1], [0.02, 3.49, 24.12], [0.07, 3.45, 26.48], [-1.46, 1.67, 26.59], [-4.19, 5.52, 46.79], [-6.63, 7.96, 46.79], [-3.39, 3.55, 46.26], [-4.02, 8.13, 46.03], [-5.61, 9.04, 45.75], [-3.11, 6.55, 45.75], [-1.79, 5.15, 45.93], [-5.97, 6.18, 45.64], [-1.72, 7.38, 44.79], [0.44, 5.21, 44.79], [-3.87, 6.09, 44.17], [-6.06, 8.28, 44.17], [-1.59, 5.35, 43.52], [-2.83, 9.32, 43.29], [-7.33, 7.41, 43.16], [-4.74, 4.82, 43.16], [-3.15, 3.79, 43.05], [-4.36, 7.79, 42.77], [-2.07, 7.02, 42.04], [0.08, 4.87, 42.04], [-4.27, 5.74, 41.53], [-6.42, 7.89, 41.53], [-0.02, 6.92, 40.78], [-4.02, 8.14, 40.54], [-5.6, 9.16, 40.43], [-2.99, 6.56, 40.43], [-1.97, 4.97, 40.32], [-5.97, 6.19, 40.08], [-1.72, 7.37, 39.33], [0.43, 5.22, 39.33], [-3.91, 6.09, 38.82], [-6.06, 8.24, 38.82], [-1.62, 5.32, 38.07], [-2.83, 9.32, 37.83], [-7.34, 7.42, 37.72], [-4.73, 4.82, 37.72], [-3.15, 3.79, 37.61], [-4.36, 7.79, 37.37], [-2.07, 7.02, 36.62], [0.08, 4.87, 36.62], [-4.27, 5.74, 36.11], [-6.42, 7.89, 36.11], [-0.02, 6.92, 35.36], [-4.02, 8.14, 35.12], [-5.6, 9.16, 35.01], [-2.99, 6.56, 35.01], [-1.97, 4.97, 34.89], [-5.97, 6.19, 34.66], [-1.73, 7.39, 33.94], [0.45, 5.21, 33.94], [-3.92, 6.11, 33.39], [-6.07, 8.26, 33.35], [-1.64, 5.3, 32.72], [-2.85, 9.33, 32.38], [-7.34, 7.45, 32.21], [-4.76, 4.82, 32.35], [-3.18, 3.77, 32.28], [-4.41, 7.79, 31.9], [-2.12, 7.01, 31.33], [0.07, 4.82, 31.33], [-4.28, 5.68, 30.68], [-6.36, 7.91, 30.55], [-0.05, 6.89, 30.08], [-4.07, 7.89, 29.43], [-5.49, 9.24, 29.55], [-2.86, 6.48, 29.77], [-2.05, 4.89, 29.62], [-5.85, 5.94, 29.02], [-1.69, 7.3, 28.68], [0.35, 5.24, 28.68], [-9.4, 10.74, 46.79], [-1.42, 2.75, 46.79], [-8.6, 8.76, 46.26], [1.19, 2.92, 46.03], [-0.39, 3.83, 45.75], [-8.33, 11.76, 45.75], [-7.0, 10.37, 45.93], [-0.76, 0.97, 45.64], [-6.94, 12.59, 44.79], [-4.78, 10.43, 44.79], [-9.09, 11.3, 44.17], [-0.85, 3.07, 44.17], [-6.8, 10.56, 43.52], [2.38, 4.11, 43.29], [-2.12, 2.2, 43.16], [-9.96, 10.04, 43.16], [-8.36, 9.0, 43.05], [0.86, 2.58, 42.77], [-7.28, 12.23, 42.04], [-5.13, 10.09, 42.04], [-9.48, 10.95, 41.53], [-1.2, 2.67, 41.53], [-5.23, 12.14, 40.78], [1.2, 2.92, 40.54], [-0.39, 3.95, 40.43], [-8.21, 11.77, 40.43], [-7.18, 10.19, 40.32], [-0.75, 0.98, 40.08], [-6.93, 12.59, 39.33], [-4.78, 10.44, 39.33], [-9.12, 11.31, 38.82], [-0.85, 3.03, 38.82], [-6.83, 10.53, 38.07], [2.38, 4.1, 37.83], [-2.12, 2.21, 37.72], [-9.94, 10.03, 37.72], [-8.36, 9.0, 37.61], [0.85, 2.58, 37.37], [-7.29, 12.23, 36.62], [-5.14, 10.08, 36.62], [-9.48, 10.95, 36.11], [-1.2, 2.67, 36.11], [-5.23, 12.14, 35.36], [1.2, 2.92, 35.12], [-0.39, 3.95, 35.01], [-8.21, 11.77, 35.01], [-7.18, 10.19, 34.89], [-0.75, 0.98, 34.66], [-6.91, 12.58, 33.88], [-4.78, 10.46, 33.88], [-9.11, 11.3, 33.35], [-0.83, 3.02, 33.39], [-6.82, 10.55, 32.64], [2.39, 4.09, 32.38], [-2.12, 2.19, 32.35], [-9.92, 10.03, 32.21], [-8.34, 9.03, 32.02], [0.85, 2.53, 31.9], [-7.3, 12.24, 31.16], [-5.13, 10.06, 31.16], [-9.45, 11.01, 30.55], [-1.26, 2.66, 30.68], [-8.65, 8.72, 29.66], [0.95, 2.87, 29.44], [-0.46, 4.08, 29.78], [-8.13, 11.88, 29.56], [-7.1, 10.27, 29.11], [-1.0, 1.09, 29.02], [-7.03, 12.97, 28.6], [-4.4, 10.35, 28.6]], "relaxed_positions_A": [[-3.48, 10.43, 6.97], [-5.22, 8.69, 7.0], [-5.21, 8.69, 9.34], [-3.48, 10.43, 9.32], [-3.48, 10.43, 11.78], [-5.21, 8.69, 11.78], [-5.21, 8.69, 14.24], [-6.95, 10.43, 14.24], [-6.95, 6.95, 16.7], [-5.21, 8.69, 16.7], [-5.21, 8.69, 19.16], [-3.48, 6.95, 19.16], [-6.95, 6.95, 21.62], [-5.21, 8.69, 21.62], [-5.22, 8.72, 24.05], [-3.49, 10.41, 24.02], [-3.57, 10.54, 26.38], [-5.32, 8.65, 26.37], [-6.95, 10.43, 6.97], [-5.22, 12.16, 7.0], [-8.69, 8.69, 9.34], [-6.96, 10.43, 9.32], [-6.95, 10.43, 11.78], [-5.21, 12.17, 11.78], [-8.69, 8.69, 14.24], [0.0, 0.0, 14.24], [-6.95, 10.43, 16.7], [-5.21, 12.17, 16.7], [-8.69, 8.69, 19.16], [-6.95, 6.95, 19.16], [-6.95, 10.43, 21.62], [-5.21, 12.17, 21.62], [-8.68, 8.69, 24.01], [-6.93, 10.45, 24.04], [-6.95, 10.43, 26.56], [-8.62, 8.76, 26.33], [-0.0, 6.95, 6.97], [-1.74, 5.21, 7.0], [-1.73, 5.21, 9.34], [-0.01, 6.95, 9.32], [0.0, 6.95, 11.78], [-1.74, 5.21, 11.78], [-1.74, 5.21, 14.24], [-3.48, 6.95, 14.24], [-3.48, 3.48, 16.7], [-1.74, 5.21, 16.7], [-1.74, 5.21, 19.16], [0.0, 3.48, 19.16], [-3.48, 3.48, 21.62], [-1.74, 5.21, 21.62], [-1.74, 5.21, 24.14], [-0.03, 6.93, 24.18], [-0.03, 6.92, 26.68], [-1.84, 5.12, 26.4], [-3.48, 6.95, 6.97], [-1.74, 8.69, 7.0], [-5.21, 5.21, 9.34], [-3.48, 6.95, 9.32], [-3.48, 6.95, 11.78], [-1.74, 8.69, 11.78], [-1.74, 8.69, 14.24], [-3.48, 10.43, 14.24], [-3.48, 6.95, 16.7], [-1.74, 8.69, 16.7], [-1.74, 8.69, 19.16], [0.0, 6.95, 19.16], [-3.48, 6.95, 21.62], [-1.74, 8.69, 21.62], [-5.21, 5.22, 24.1], [-3.46, 6.98, 24.14], [-3.5, 7.01, 26.5], [-5.26, 5.48, 26.63], [-6.95, 13.9, 6.97], [1.73, 1.73, 7.0], [-8.69, 12.17, 9.34], [3.47, 3.47, 9.32], [3.48, 3.48, 11.78], [1.74, 1.74, 11.78], [1.74, 1.74, 14.24], [0.0, 3.48, 14.24], [0.0, 0.0, 16.7], [1.74, 1.74, 16.7], [1.74, 1.74, 19.16], [-6.95, 10.43, 19.16], [0.0, 0.0, 21.62], [1.74, 1.74, 21.62], [-8.66, 12.15, 24.05], [3.46, 3.46, 24.02], [-6.84, 13.8, 26.37], [-8.73, 12.06, 26.37], [-0.0, 3.47, 6.97], [1.73, 5.21, 7.0], [-1.73, 1.74, 9.34], [-0.01, 3.47, 9.32], [0.0, 3.48, 11.78], [1.74, 5.21, 11.78], [1.74, 5.21, 14.24], [0.0, 6.95, 14.24], [0.0, 3.48, 16.7], [-1.74, 1.74, 16.7], [1.74, 5.21, 19.16], [3.48, 3.48, 19.16], [0.0, 3.48, 21.62], [1.74, 5.21, 21.62], [-1.73, 1.75, 24.1], [0.03, 3.5, 24.14], [0.06, 3.45, 26.5], [-1.47, 1.69, 26.63], [-4.21, 5.51, 46.81], [-6.65, 7.95, 46.81], [-3.4, 3.54, 46.28], [-4.04, 8.12, 46.04], [-5.62, 9.03, 45.77], [-3.13, 6.53, 45.77], [-1.8, 5.14, 45.95], [-5.99, 6.17, 45.66], [-1.74, 7.37, 44.81], [0.42, 5.2, 44.81], [-3.89, 6.08, 44.19], [-6.08, 8.27, 44.19], [-1.6, 5.34, 43.53], [-2.85, 9.31, 43.31], [-7.35, 7.4, 43.17], [-4.76, 4.81, 43.17], [-3.16, 3.78, 43.07], [-4.37, 7.78, 42.79], [-2.08, 7.01, 42.06], [0.07, 4.86, 42.06], [-4.28, 5.72, 41.54], [-6.43, 7.87, 41.55], [-0.03, 6.91, 40.79], [-4.03, 8.12, 40.56], [-5.61, 9.15, 40.45], [-3.01, 6.54, 40.45], [-1.98, 4.96, 40.33], [-5.98, 6.18, 40.1], [-1.73, 7.36, 39.35], [0.42, 5.21, 39.35], [-3.93, 6.08, 38.83], [-6.08, 8.23, 38.83], [-1.64, 5.31, 38.08], [-2.85, 9.31, 37.85], [-7.35, 7.41, 37.74], [-4.75, 4.8, 37.74], [-3.16, 3.78, 37.62], [-4.38, 7.78, 37.39], [-2.09, 7.0, 36.64], [0.06, 4.86, 36.64], [-4.28, 5.72, 36.12], [-6.43, 7.87, 36.12], [-0.03, 6.91, 35.37], [-4.03, 8.12, 35.14], [-5.61, 9.15, 35.02], [-3.01, 6.54, 35.02], [-1.98, 4.96, 34.91], [-5.98, 6.18, 34.68], [-1.74, 7.38, 33.97], [0.44, 5.2, 33.97], [-3.93, 6.1, 33.41], [-6.08, 8.25, 33.37], [-1.66, 5.29, 32.73], [-2.86, 9.32, 32.41], [-7.35, 7.44, 32.22], [-4.77, 4.81, 32.37], [-3.19, 3.75, 32.31], [-4.43, 7.78, 31.91], [-2.14, 7.0, 31.35], [0.06, 4.8, 31.35], [-4.3, 5.67, 30.7], [-6.38, 7.9, 30.57], [-0.06, 6.88, 30.09], [-4.09, 7.87, 29.46], [-5.51, 9.23, 29.58], [-2.88, 6.46, 29.8], [-2.07, 4.87, 29.64], [-5.88, 5.93, 29.03], [-1.72, 7.28, 28.7], [0.34, 5.22, 28.7], [-9.42, 10.72, 46.81], [-1.43, 2.74, 46.81], [-8.62, 8.75, 46.28], [1.18, 2.91, 46.04], [-0.41, 3.81, 45.77], [-8.34, 11.75, 45.77], [-7.02, 10.36, 45.95], [-0.77, 0.95, 45.66], [-6.95, 12.58, 44.81], [-4.79, 10.42, 44.81], [-9.1, 11.29, 44.19], [-0.87, 3.06, 44.19], [-6.82, 10.55, 43.53], [2.37, 4.1, 43.31], [-2.13, 2.19, 43.17], [-9.97, 10.02, 43.17], [-8.38, 8.99, 43.07], [0.84, 2.57, 42.79], [-7.3, 12.22, 42.06], [-5.15, 10.07, 42.06], [-9.49, 10.94, 41.54], [-1.22, 2.66, 41.55], [-5.25, 12.12, 40.79], [1.18, 2.91, 40.56], [-0.4, 3.94, 40.45], [-8.22, 11.76, 40.45], [-7.19, 10.18, 40.33], [-0.77, 0.96, 40.1], [-6.95, 12.58, 39.35], [-4.8, 10.43, 39.35], [-9.14, 11.3, 38.83], [-0.86, 3.02, 38.83], [-6.85, 10.52, 38.08], [2.36, 4.09, 37.85], [-2.14, 2.2, 37.74], [-9.96, 10.02, 37.74], [-8.38, 8.99, 37.62], [0.84, 2.56, 37.39], [-7.3, 12.22, 36.64], [-5.15, 10.07, 36.64], [-9.49, 10.94, 36.12], [-1.22, 2.66, 36.12], [-5.25, 12.12, 35.37], [1.18, 2.91, 35.14], [-0.4, 3.94, 35.02], [-8.22, 11.76, 35.02], [-7.19, 10.18, 34.91], [-0.77, 0.96, 34.68], [-6.92, 12.58, 33.91], [-4.79, 10.45, 33.91], [-9.12, 11.29, 33.37], [-0.85, 3.01, 33.41], [-6.83, 10.54, 32.66], [2.38, 4.08, 32.41], [-2.13, 2.17, 32.37], [-9.93, 10.02, 32.22], [-8.35, 9.02, 32.05], [0.84, 2.52, 31.91], [-7.33, 12.24, 31.19], [-5.13, 10.04, 31.19], [-9.47, 10.99, 30.57], [-1.27, 2.65, 30.7], [-8.67, 8.71, 29.66], [0.93, 2.86, 29.47], [-0.48, 4.06, 29.8], [-8.14, 11.87, 29.59], [-7.11, 10.26, 29.16], [-1.02, 1.07, 29.03], [-7.04, 12.94, 28.63], [-4.43, 10.33, 28.63]], "largest_force_eV_per_A": 0.018}, "notes_on_the_results": {"warnings": ["In the slab of YAlO₃, the elements' potentials have shifted from the bulk's by amounts that differ by 0.35 eV, and their mean places its edges."]}, "run_times": ["structure search with the learned potential PET-MAD and D3 (248 atoms): 696 s on 16 vCPUs (AMD EPYC).", "r²SCAN+rVV10 potentials and edges of a bulk crystal in our DFT code, 2 runs (2 to 20 atoms): 4 to 11 s each on 16 vCPUs (AMD EPYC).", "HSE06 band edges of a bulk crystal in our DFT code (2 atoms): 8 s on 16 vCPUs (AMD EPYC).", "HSE06 band edges of a bulk crystal in our DFT code (20 atoms): 8 s on 16 vCPUs (AMD EPYC).", "r²SCAN+rVV10 relaxation of a slab in our DFT code, 3 runs (108 to 248 atoms): 103 to 1,652 s each on 16 vCPUs (AMD EPYC, Intel Xeon).", "r²SCAN+rVV10 single point of a slab in our DFT code, 3 runs (108 to 248 atoms): 85 to 514 s each on 16 vCPUs (AMD EPYC, Intel Xeon)."]}